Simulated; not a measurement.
{"material": "I4₁/amd CaCrO₄(100) on P-3m1 CaZn₂P₂(0001)", "family": "junctions of semiconductors and insulators", "design": {"substrate": "CaZn2P2", "film": "CaCrO4", "fit": 1}, "method": "One abrupt interface between two stoichiometric slabs in vacuum, at 0 K, with the film strained to the substrate. Indices are on the axes of each space group's standard setting. Each crystal was relaxed beforehand in r²SCAN+rVV10 in VASP. The learned potential PET-MAD ranked its faces and endings, and with D3 chose the arrangement, and but for magnetic metals and some other magnets set the film's thinning and inner displacements and each slab's far face, which DFT holds as they are. r²SCAN+rVV10 in our DFT code (PAW, 480 eV, dipole correction) relaxed up to 6 Å on each side of the interface, and the same atoms of each slab alone, for up to three pairs of endings. The values are those of the pair with the highest work of separation less the cost of its two cuts, which is the potential's less what the bare slabs gain in DFT. Band edges are those of the unstrained bulk crystals in HSE06, plus any spin–orbit shift from r²SCAN in VASP, lined up by the atoms' potentials in each slab's middle, and followed to the interface along any field there.", "check_against_measurements": {"summary": "The valence offsets were compared with published measurements on 103 pairs, whatever face was measured, and the conduction offsets on 40, many of them derived from measured gaps. They were 0.91 and 0.93 eV off (root mean square). Half of the valence offsets were within 0.38 eV, but 19 missed by over 1 eV, and the worst by 3.9 eV. Sorted afterwards, those with a face that is said to be made neutral by a partly filled plane, or with a warning of a field, did no better than predicting no change, and those with a gap of over 6 eV were about 1.2 eV off. The work and the dipole are unchecked. About a fifth of the library was added after this comparison: most of its magnets, ordered alloys and semimetals, every crystal of over 24 atoms, and those with Pr, Nd or a noble gas.", "properties": {"valence offset": {"bar": "missed, with a mean error in a change of 0.92 eV, against a bar of 0.35 and 1.76 for predicting no change", "least_change_taken_as_resolved": "0.95 eV"}, "conduction offset": {"bar": "missed, with a mean error in a change of 0.70 eV, against a bar of 0.35 and 1.42 for predicting no change", "least_change_taken_as_resolved": "0.95 eV"}}}, "known_limit": "Our DFT code often warns that a k-mesh, which is shifted off Γ, lacks the crystal's symmetry. For 107 bulk crystals with that warning, the HSE06 gaps were within 0.1 eV of VASP's. Its effect on the slabs is untested.", "warnings": ["Nothing tests how far the two crystals would react in time, or whether this interface could be grown. Other faces, endings or oxygen contents can give very different values."], "caution": "Some of these results are doubtful; see the notes after them.", "substrate": {"formula": "CaZn2P2", "space_group": "P-3m1", "lattice_lengths_A": [4.004, 4.004, 6.79], "face": "(0001)", "cells_in_the_ending": 1, "outer_planes_before_relaxing": "Zn, P at 0.7 Å, Ca at 2.5 Å", "on_the_relaxed_bare_face": "each element's outermost atom lies at a depth of 0.0 Å for Zn, 0.3 Å for P and 2.3 Å for Ca", "hse06_gap_eV": 1.5, "r2scan_rvv10_gap_without_spin_orbit_coupling_eV": 1.08, "spin_orbit_coupling_included": true, "bare_ionisation_energy_eV": 4.84, "bare_electron_affinity_eV": 3.35}, "film": {"formula": "CaCrO4", "space_group": "I4_1/amd", "lattice_lengths_A": [7.217, 7.217, 6.256], "face": "(100)", "cells_in_the_ending": 1, "outer_planes_before_relaxing": "O₂, Ca₂Cr₂O₄ at 1.3 Å, O₂ at 2.6 Å", "on_the_relaxed_bare_face": "each element's outermost atom lies at a depth of 0.0 Å for O, 1.2 Å for Cr and 1.4 Å for Ca", "note": "The lattice lengths are the unstrained crystal's, and the bare levels the strained film's.", "hse06_gap_eV": 3.56, "r2scan_rvv10_gap_without_spin_orbit_coupling_eV": 2.47, "spin_orbit_coupling_included": false, "bare_ionisation_energy_eV": 8.76, "bare_electron_affinity_eV": 5.21}, "fit": "2 cells of CaCrO₄(100) on 6 of CaZn₂P₂(0001), with [010] along [1-100], in 83.3 Å² and 240 atoms; the film is strained by −3.9% and −4.0% in the plane and +1.9% along its normal", "values": {"valence_offset_eV": -3.29, "conduction_offset_eV": -1.23, "work_of_separation_J_per_m2": 0.53, "shortest_distance_across_A": 2.04, "interface_dipole_eV": 0.63, "alignment": "staggered (type II), with the lower conduction edge in CaCrO₄ and the higher valence edge in CaZn₂P₂"}, "standard_errors": {"valence_offset_eV": 0.2, "conduction_offset_eV": 0.2, "interface_dipole_eV": 0.2}, "definitions": {"valence_offset_eV": "The film's valence edge less the substrate's.", "conduction_offset_eV": "The film's conduction edge less the substrate's.", "work_of_separation_J_per_m2": "The energy to part the interface into two relaxed slabs, with the film still strained.", "shortest_distance_across_A": "The shortest distance between an atom of the substrate and one of the film.", "interface_dipole_eV": "How far joining raises the film's levels against the substrate's, from where a common vacuum level puts them.", "standard_errors": "Rough allowances for tied endings, a field in a slab, charge in r²SCAN's bands or a semimetal's gap on the k-mesh. They aren't statistical, and leave out the method's own error."}, "search": ["the learned potential PET-MAD, with D3's dispersion, relaxed 32 placings, and has a work of separation of 0.62 J/m² for this one", "CaZn₂P₂ ends, before relaxing and in one cell of its face, in Zn, P at 0.7 Å, Ca at 2.5 Å", "CaCrO₄ ends, before relaxing and in one cell of its face, in O₂, Ca₂Cr₂O₄ at 1.3 Å, O₂ at 2.6 Å"], "other_endings": [], "bonding": "shortest distance across 2.04 Å (O–Zn, the film's atom first); contacts within 1.17 times their covalent radii and 0.7 Å of both atoms' shortest: O–Zn 2.4 per nm² at 2.04 Å", "structure": {"cell_A": [[0.0, 6.935, 0.0], [-12.011, 0.0, 0.0], [0.0, 0.0, 57.6]], "symbols": "Zn P Ca P Zn Zn P Ca P Zn Zn P Ca P Zn Zn P Ca P Zn Zn P Ca P Zn Zn P Ca P Zn Zn P Ca P Zn Zn P Ca P Zn Zn P Ca P Zn Zn P Ca P Zn Zn P Ca P Zn Zn P Ca P Zn Zn P Ca P Zn Zn P Ca P Zn Zn P Ca P Zn Zn P Ca P Zn Zn P Ca P Zn Zn P Ca P Zn Zn P Ca P Zn Zn P Ca P Zn Zn P Ca P Zn Zn P Ca P Zn Zn P Ca P Zn Zn P Ca P Zn O O Ca Ca Cr Cr O O O O O O O O Ca Ca Cr Cr O O O O O O O O Ca Ca Cr Cr O O O O O O O O Ca Ca Cr Cr O O O O O O O O Ca Ca Cr Cr O O O O O O O O Ca Ca Cr Cr O O O O O O O O Ca Ca Cr Cr O O O O O O O O Ca Ca Cr Cr O O O O O O O O Ca Ca Cr Cr O O O O O O O O Ca Ca Cr Cr O O O O O O", "substrate_atoms": 120, "positions_from_the_learned_potential_A": [[-6.01, 1.16, 6.72], [-8.01, 2.31, 7.07], [-8.01, 6.93, 8.99], [-6.01, 1.16, 10.76], [-8.01, 2.31, 11.45], [-6.01, 1.16, 13.26], [-8.01, 2.31, 13.97], [-8.01, -0.0, 15.75], [-6.01, 1.16, 17.54], [-8.01, 2.31, 18.24], [-6.01, 1.16, 20.05], [-8.01, 2.31, 20.76], [-8.01, -0.0, 22.54], [-6.01, 1.16, 24.33], [-8.01, 2.31, 25.03], [-6.01, 1.16, 26.84], [-8.01, 2.31, 27.52], [-8.02, 0.03, 29.35], [-5.99, 1.16, 31.16], [-8.02, 2.3, 31.75], [-8.01, 4.62, 6.72], [-10.01, 5.78, 7.07], [-10.01, 3.47, 8.99], [-8.01, 4.62, 10.76], [-10.01, 5.78, 11.45], [-8.01, 4.62, 13.26], [-10.01, 5.78, 13.97], [-10.01, 3.47, 15.75], [-8.01, 4.62, 17.54], [-10.01, 5.78, 18.24], [-8.01, 4.62, 20.05], [-10.01, 5.78, 20.76], [-10.01, 3.47, 22.54], [-8.01, 4.62, 24.33], [-10.01, 5.78, 25.03], [-8.01, 4.62, 26.84], [-10.01, 5.77, 27.52], [-10.01, 3.44, 29.36], [-8.01, 4.62, 31.02], [-9.98, 5.74, 31.63], [-2.0, 1.16, 6.72], [-4.01, 2.31, 7.07], [-4.0, 6.93, 8.99], [-2.0, 1.16, 10.76], [-4.0, 2.31, 11.45], [-2.0, 1.16, 13.26], [-4.0, 2.31, 13.97], [-4.0, -0.0, 15.75], [-2.0, 1.16, 17.54], [-4.0, 2.31, 18.24], [-2.0, 1.16, 20.05], [-4.0, 2.31, 20.76], [-4.0, -0.0, 22.54], [-2.0, 1.16, 24.33], [-4.0, 2.31, 25.03], [-2.0, 1.16, 26.84], [-4.0, 2.31, 27.52], [-3.99, 6.92, 29.33], [-2.0, 1.15, 31.02], [-3.96, 2.3, 31.53], [-4.01, 4.62, 6.72], [-6.01, 5.78, 7.07], [-6.01, 3.47, 8.99], [-4.0, 4.62, 10.76], [-6.01, 5.78, 11.45], [-4.0, 4.62, 13.26], [-6.01, 5.78, 13.97], [-6.01, 3.47, 15.75], [-4.0, 4.62, 17.54], [-6.01, 5.78, 18.24], [-4.0, 4.62, 20.05], [-6.01, 5.78, 20.76], [-6.01, 3.47, 22.54], [-4.0, 4.62, 24.33], [-6.01, 5.78, 25.03], [-4.0, 4.62, 26.84], [-6.01, 5.78, 27.52], [-6.02, 3.45, 29.33], [-4.02, 4.63, 31.16], [-6.05, 5.77, 31.53], [-10.01, 1.16, 6.72], [-0.0, 2.31, 7.07], [-0.0, 6.93, 8.99], [-10.01, 1.16, 10.76], [0.0, 2.31, 11.45], [-10.01, 1.16, 13.26], [0.0, 2.31, 13.97], [0.0, 0.0, 15.75], [-10.01, 1.16, 17.54], [0.0, 2.31, 18.24], [-10.01, 1.16, 20.05], [0.0, 2.31, 20.76], [0.0, 0.0, 22.54], [-10.01, 1.16, 24.33], [0.0, 2.31, 25.03], [-10.01, 1.16, 26.84], [-0.0, 2.31, 27.52], [-12.01, 6.91, 29.36], [-10.03, 1.13, 31.19], [-0.03, 2.27, 31.62], [-0.0, 4.62, 6.72], [-2.0, 5.78, 7.07], [-2.0, 3.47, 8.99], [-0.0, 4.62, 10.76], [-2.0, 5.78, 11.45], [0.0, 4.62, 13.26], [-2.0, 5.78, 13.97], [-2.0, 3.47, 15.75], [0.0, 4.62, 17.54], [-2.0, 5.78, 18.24], [0.0, 4.62, 20.05], [-2.0, 5.78, 20.76], [-2.0, 3.47, 22.54], [0.0, 4.62, 24.33], [-2.0, 5.78, 25.03], [0.0, 4.62, 26.84], [-2.0, 5.78, 27.52], [-1.99, 3.5, 29.35], [-11.99, 4.6, 31.19], [-2.0, 5.77, 31.75], [-1.7, 6.66, 50.88], [-2.33, 3.16, 50.88], [-4.29, 3.18, 49.48], [-11.75, 6.64, 49.48], [-2.72, 6.64, 49.65], [-1.3, 3.18, 49.65], [-3.74, 5.36, 49.72], [-0.28, 4.46, 49.72], [-3.75, 0.99, 49.68], [-0.28, 1.89, 49.68], [-2.21, 3.19, 48.28], [-1.82, 6.63, 48.28], [-4.76, 3.2, 47.21], [-5.27, 6.63, 47.21], [-1.3, 6.65, 45.94], [-2.72, 3.18, 45.94], [-11.75, 3.18, 45.9], [-4.29, 6.65, 45.9], [-0.72, 1.9, 45.94], [-3.3, 1.0, 45.94], [-0.73, 4.47, 45.91], [-3.3, 5.36, 45.9], [-5.21, 6.66, 44.56], [-4.83, 3.18, 44.56], [-1.82, 6.66, 43.62], [-2.2, 3.18, 43.62], [-4.32, 3.18, 42.25], [-11.72, 6.65, 42.25], [-2.72, 6.65, 42.25], [-1.31, 3.19, 42.25], [-3.67, 5.33, 42.26], [-0.36, 4.51, 42.26], [-3.66, 1.04, 42.25], [-0.36, 1.86, 42.24], [-2.2, 3.19, 40.89], [-1.82, 6.64, 40.89], [-4.83, 3.19, 39.94], [-5.2, 6.65, 39.94], [-1.3, 6.64, 38.62], [-2.71, 3.18, 38.62], [-11.74, 3.17, 38.59], [-4.29, 6.66, 38.6], [-0.71, 1.88, 38.6], [-3.3, 1.01, 38.6], [-0.73, 4.45, 38.52], [-3.3, 5.37, 38.53], [-5.3, 6.7, 37.31], [-4.72, 3.22, 37.31], [-1.82, 6.93, 36.21], [-2.13, 2.86, 36.19], [-4.25, 3.11, 35.1], [-11.77, 6.71, 35.01], [-2.77, 6.61, 34.92], [-1.28, 3.18, 34.84], [-3.74, 5.34, 35.21], [-0.31, 4.47, 35.09], [-3.81, 0.91, 34.55], [-0.21, 1.97, 34.38], [-2.37, 3.41, 33.68], [-1.75, 6.33, 33.66], [-7.71, 6.66, 50.88], [-8.33, 3.16, 50.88], [-10.29, 3.18, 49.48], [-5.74, 6.64, 49.48], [-8.73, 6.64, 49.65], [-7.31, 3.18, 49.65], [-9.75, 5.36, 49.72], [-6.28, 4.46, 49.72], [-9.75, 0.99, 49.68], [-6.28, 1.89, 49.68], [-8.21, 3.19, 48.28], [-7.82, 6.63, 48.28], [-10.76, 3.2, 47.21], [-11.28, 6.63, 47.21], [-7.31, 6.65, 45.94], [-8.73, 3.18, 45.94], [-5.74, 3.18, 45.9], [-10.29, 6.65, 45.9], [-6.73, 1.9, 45.94], [-9.3, 1.0, 45.94], [-6.73, 4.47, 45.91], [-9.3, 5.36, 45.9], [-11.21, 6.66, 44.56], [-10.83, 3.18, 44.56], [-7.83, 6.66, 43.62], [-8.21, 3.18, 43.62], [-10.33, 3.18, 42.25], [-5.71, 6.65, 42.25], [-8.72, 6.65, 42.25], [-7.31, 3.19, 42.25], [-9.67, 5.33, 42.26], [-6.36, 4.51, 42.26], [-9.67, 1.04, 42.25], [-6.37, 1.86, 42.24], [-8.21, 3.19, 40.89], [-7.83, 6.64, 40.89], [-10.83, 3.19, 39.94], [-11.21, 6.65, 39.94], [-7.32, 6.66, 38.62], [-8.73, 3.18, 38.62], [-5.73, 3.2, 38.6], [-10.3, 6.63, 38.59], [-6.73, 1.91, 38.54], [-9.31, 0.99, 38.52], [-6.72, 4.48, 38.58], [-9.31, 5.35, 38.6], [-11.29, 6.6, 37.28], [-10.74, 3.14, 37.28], [-7.9, 6.32, 36.19], [-8.21, 3.46, 36.2], [-10.27, 3.25, 35.01], [-5.78, 6.57, 35.1], [-8.75, 6.65, 34.84], [-7.26, 3.15, 34.92], [-9.82, 5.44, 34.37], [-6.22, 4.37, 34.55], [-9.72, 1.01, 35.09], [-6.29, 1.87, 35.21], [-8.28, 2.87, 33.66], [-7.66, 6.89, 33.68]], "relaxed_positions_A": [[-6.01, 1.16, 6.72], [-8.01, 2.31, 7.07], [-8.01, 6.93, 8.99], [-6.01, 1.16, 10.76], [-8.01, 2.31, 11.45], [-6.01, 1.16, 13.26], [-8.01, 2.31, 13.97], [-8.01, 0.0, 15.75], [-6.01, 1.16, 17.54], [-8.01, 2.31, 18.24], [-6.01, 1.16, 20.05], [-8.01, 2.31, 20.76], [-8.01, 0.0, 22.54], [-6.01, 1.16, 24.33], [-8.01, 2.31, 25.03], [-6.01, 1.16, 26.84], [-8.01, 2.31, 27.53], [-8.02, 0.03, 29.35], [-5.98, 1.16, 31.23], [-8.01, 2.3, 31.73], [-8.01, 4.62, 6.72], [-10.01, 5.78, 7.07], [-10.01, 3.47, 8.99], [-8.01, 4.62, 10.76], [-10.01, 5.78, 11.45], [-8.01, 4.62, 13.26], [-10.01, 5.78, 13.97], [-10.01, 3.47, 15.75], [-8.01, 4.62, 17.54], [-10.01, 5.78, 18.24], [-8.01, 4.62, 20.05], [-10.01, 5.78, 20.76], [-10.01, 3.47, 22.54], [-8.01, 4.62, 24.33], [-10.01, 5.78, 25.03], [-8.01, 4.62, 26.84], [-10.01, 5.77, 27.53], [-10.02, 3.44, 29.35], [-8.01, 4.62, 31.08], [-9.98, 5.75, 31.67], [-2.0, 1.16, 6.72], [-4.01, 2.31, 7.07], [-4.0, 6.93, 8.99], [-2.0, 1.16, 10.76], [-4.0, 2.31, 11.45], [-2.0, 1.16, 13.26], [-4.0, 2.31, 13.97], [-4.0, 0.0, 15.75], [-2.0, 1.16, 17.54], [-4.0, 2.31, 18.24], [-2.0, 1.16, 20.05], [-4.0, 2.31, 20.76], [-4.0, 0.0, 22.54], [-2.0, 1.16, 24.33], [-4.0, 2.31, 25.03], [-2.0, 1.16, 26.84], [-4.0, 2.31, 27.53], [-4.0, 6.92, 29.33], [-2.0, 1.16, 31.08], [-3.96, 2.3, 31.56], [-4.01, 4.62, 6.72], [-6.01, 5.78, 7.07], [-6.01, 3.47, 8.99], [-4.0, 4.62, 10.76], [-6.01, 5.78, 11.45], [-4.0, 4.62, 13.26], [-6.01, 5.78, 13.97], [-6.01, 3.47, 15.75], [-4.0, 4.62, 17.54], [-6.01, 5.78, 18.24], [-4.0, 4.62, 20.05], [-6.01, 5.78, 20.76], [-6.01, 3.47, 22.54], [-4.0, 4.62, 24.33], [-6.01, 5.78, 25.03], [-4.0, 4.62, 26.84], [-6.01, 5.78, 27.53], [-6.01, 3.45, 29.33], [-4.03, 4.63, 31.23], [-6.05, 5.77, 31.56], [-10.01, 1.16, 6.72], [-0.0, 2.31, 7.07], [-0.0, 6.93, 8.99], [-10.01, 1.16, 10.76], [0.0, 2.31, 11.45], [-10.01, 1.16, 13.26], [0.0, 2.31, 13.97], [0.0, 0.0, 15.75], [-10.01, 1.16, 17.54], [0.0, 2.31, 18.24], [-10.01, 1.16, 20.05], [0.0, 2.31, 20.76], [0.0, 0.0, 22.54], [-10.01, 1.16, 24.33], [0.0, 2.31, 25.03], [-10.01, 1.16, 26.84], [-0.0, 2.31, 27.53], [-12.01, 6.91, 29.35], [-10.04, 1.13, 31.24], [-0.03, 2.28, 31.67], [-0.0, 4.62, 6.72], [-2.0, 5.78, 7.07], [-2.0, 3.47, 8.99], [-0.0, 4.62, 10.76], [-2.0, 5.78, 11.45], [0.0, 4.62, 13.26], [-2.0, 5.78, 13.97], [-2.0, 3.47, 15.75], [0.0, 4.62, 17.54], [-2.0, 5.78, 18.24], [0.0, 4.62, 20.05], [-2.0, 5.78, 20.76], [-2.0, 3.47, 22.54], [0.0, 4.62, 24.33], [-2.0, 5.78, 25.03], [0.0, 4.62, 26.84], [-2.0, 5.78, 27.53], [-1.99, 3.49, 29.35], [-11.99, 4.6, 31.25], [-2.0, 5.76, 31.73], [-1.7, 6.65, 50.86], [-2.32, 3.16, 50.86], [-4.29, 3.17, 49.46], [-11.75, 6.64, 49.46], [-2.72, 6.64, 49.63], [-1.3, 3.17, 49.63], [-3.74, 5.36, 49.7], [-0.28, 4.45, 49.7], [-3.75, 0.98, 49.66], [-0.28, 1.89, 49.66], [-2.21, 3.19, 48.26], [-1.82, 6.62, 48.25], [-4.76, 3.19, 47.18], [-5.27, 6.63, 47.18], [-1.3, 6.64, 45.91], [-2.72, 3.18, 45.91], [-11.75, 3.18, 45.88], [-4.29, 6.64, 45.88], [-0.72, 1.89, 45.91], [-3.3, 1.0, 45.91], [-0.73, 4.46, 45.89], [-3.29, 5.36, 45.88], [-5.2, 6.65, 44.54], [-4.83, 3.17, 44.54], [-1.82, 6.65, 43.6], [-2.2, 3.17, 43.6], [-4.32, 3.18, 42.23], [-11.72, 6.65, 42.23], [-2.72, 6.64, 42.23], [-1.31, 3.18, 42.23], [-3.66, 5.32, 42.24], [-0.36, 4.5, 42.23], [-3.66, 1.04, 42.22], [-0.36, 1.85, 42.22], [-2.2, 3.19, 40.86], [-1.82, 6.64, 40.86], [-4.83, 3.18, 39.92], [-5.2, 6.64, 39.92], [-1.3, 6.64, 38.58], [-2.71, 3.18, 38.57], [-11.74, 3.16, 38.57], [-4.29, 6.66, 38.57], [-0.72, 1.88, 38.59], [-3.29, 1.01, 38.58], [-0.73, 4.45, 38.5], [-3.29, 5.37, 38.5], [-5.3, 6.7, 37.28], [-4.72, 3.22, 37.28], [-1.81, 6.93, 36.21], [-2.16, 2.86, 36.2], [-4.25, 3.13, 35.03], [-11.77, 6.7, 34.96], [-2.77, 6.62, 34.93], [-1.27, 3.18, 34.86], [-3.76, 5.36, 35.22], [-0.28, 4.47, 35.14], [-3.78, 0.93, 34.54], [-0.22, 1.97, 34.39], [-2.33, 3.44, 33.68], [-1.75, 6.33, 33.67], [-7.7, 6.65, 50.86], [-8.33, 3.16, 50.86], [-10.29, 3.17, 49.46], [-5.74, 6.64, 49.46], [-8.73, 6.64, 49.63], [-7.31, 3.17, 49.63], [-9.75, 5.36, 49.7], [-6.28, 4.45, 49.7], [-9.75, 0.98, 49.66], [-6.28, 1.89, 49.66], [-8.21, 3.19, 48.26], [-7.82, 6.62, 48.25], [-10.76, 3.19, 47.18], [-11.27, 6.63, 47.18], [-7.3, 6.64, 45.91], [-8.73, 3.18, 45.91], [-5.74, 3.18, 45.88], [-10.29, 6.64, 45.88], [-6.73, 1.89, 45.91], [-9.3, 1.0, 45.91], [-6.73, 4.46, 45.89], [-9.3, 5.36, 45.88], [-11.21, 6.65, 44.54], [-10.83, 3.17, 44.54], [-7.83, 6.65, 43.6], [-8.2, 3.17, 43.6], [-10.32, 3.18, 42.23], [-5.71, 6.65, 42.23], [-8.72, 6.64, 42.23], [-7.31, 3.18, 42.23], [-9.67, 5.32, 42.24], [-6.36, 4.5, 42.23], [-9.67, 1.04, 42.22], [-6.37, 1.85, 42.22], [-8.21, 3.19, 40.86], [-7.83, 6.64, 40.86], [-10.83, 3.18, 39.92], [-11.21, 6.64, 39.92], [-7.31, 6.65, 38.57], [-8.73, 3.17, 38.58], [-5.74, 3.19, 38.58], [-10.3, 6.63, 38.57], [-6.74, 1.9, 38.52], [-9.3, 0.98, 38.51], [-6.73, 4.48, 38.57], [-9.31, 5.34, 38.58], [-11.3, 6.59, 37.27], [-10.74, 3.12, 37.27], [-7.87, 6.33, 36.2], [-8.22, 3.46, 36.21], [-10.27, 3.24, 34.96], [-5.77, 6.6, 35.02], [-8.76, 6.65, 34.86], [-7.26, 3.15, 34.93], [-9.8, 5.43, 34.39], [-6.24, 4.39, 34.54], [-9.75, 1.0, 35.14], [-6.27, 1.89, 35.22], [-8.28, 2.87, 33.67], [-7.7, 6.91, 33.68]], "largest_force_eV_per_A": 0.023}, "notes_on_the_results": {"warnings": ["In the slab of CaCrO₄, the elements' potentials have shifted from the bulk's by amounts that differ by 0.39 eV, and their mean places its edges.", "In r²SCAN's narrower gaps the two crystals' bands overlap, so charge that passes between them may make the offsets too small."]}, "run_times": ["structure search with the learned potential PET-MAD and D3 (240 atoms): 542 s on 16 vCPUs (AMD EPYC).", "r²SCAN+rVV10 potentials and edges of a bulk crystal in our DFT code, 2 runs (5 to 12 atoms): 6 s each on 16 vCPUs (AMD EPYC, Intel Xeon).", "HSE06 band edges of a bulk crystal in our DFT code, 2 runs (5 to 12 atoms): 8 to 11 s each on 16 vCPUs (AMD EPYC, Intel Xeon).", "r²SCAN+rVV10 relaxation of a slab in our DFT code, 3 runs (120 to 240 atoms): 71 to 773 s each on 16 vCPUs (AMD EPYC).", "r²SCAN+rVV10 single point of a slab in our DFT code, 3 runs (120 to 240 atoms): 91 to 519 s each on 16 vCPUs (AMD EPYC, Intel Xeon)."]}